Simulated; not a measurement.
{"reaction": "Mo(PhMe)2 + H → Mo(cyclo[C(CH2)CHCHCHCHCH])(PhMe) + H2", "what": "Abstraction in the gas: H takes H from C.", "abbreviations": {"PhMe": "toluene, C7H8"}, "about": "One reaction of two uncharged molecules in the gas. The first is a precursor for atomic layer or chemical vapour deposition, a fragment of one or the product of its earlier exchanges, and the other a co-reactant, etchant, by-product or radical that it may meet. Such reactions run where doses overlap, and are only analogues of those on a surface. The reaction was listed by rule, so the same pair may react faster in another way, and its molecules may never have been made. Each is taken as a monomer, though some, such as BH3 and many of Al's, dimerise. Formulas show which atoms are joined, and no multiple bonds.", "method": {"program": "PySCF 2.15.1, in Gaussian basis sets with density fitting. Elements beyond Kr have scalar-relativistic core potentials, and lighter ones no relativity.", "search": "The learned potential OrbMol-v2 searched each molecule's shapes, conformers and spins. It sought the path from random guesses with the bonds half made, and by drawing the free molecules together, and followed each saddle down on both sides. Isomers of one complex are taken to interconvert freely.", "structures": "The lowest few forms of each molecule and the lowest path's saddles were relaxed in ωB97X-D3(BJ), in def2-TZVP with def2-SVP on C and H. So were that path's intermediates, and the reactants' complex and the deepest one where the potential binds them by over 34 kJ/mol, in one whole spin. That functional also gave the harmonic vibrations (by finite differences), the dipoles, the Mayer bond orders and the Hirshfeld charges, whose free atoms are spherical, spin-restricted Hartree–Fock ones.", "energies": "Single points on those structures in def2-TZVPD, with no counterpoise correction. ωB97M-V is the main method, and each molecule has the spin that is lowest in it. Open shells are unrestricted, and so is a singlet saddle, pair's complex or molecule with a partly filled d shell, where ωB97X-D3(BJ) finds that lower. Those states were tested for stability only in that functional, from which the others start. The d⁰ molecules of Cr, Ru and Os were tested too, unless a doubt says otherwise, but are taken as open shells only where all four functionals prefer that by 8 kJ/mol or more, since exact exchange favours it. Other singlet molecules are restricted and untested. r²SCAN has no exact exchange, and usually puts barriers too low. Spin–orbit coupling is left out, but for the levels of free O, OH and halogen atoms, which are from separate first-order PBE0 runs in our DFT code.", "thermal_terms": "Ideal gases at 1 bar, of rigid rotors with unscaled harmonic vibrations, each in one conformer. The entropy of modes under about 100 cm⁻¹ is damped by Grimme's formula. All the methods share these terms.", "rates": "Transition-state theory from the free reactants over each saddle, with Eckart's tunnelling. That is in series with their meeting, as hard spheres 5 Å across, and with the products' parting, by detailed balance with such a meeting (or for a single product, with its falling apart at kT/h). They're forward rates, in the limit of high pressure, with any complex in a steady state. An error of 10 kJ/mol changes one eightfold at 300 °C. The shared entropies' error can be tenfold too, and isn't in the spread."}, "known_errors": ["Against measurements on small molecules, ωB97M-V missed three of our five marks. Its reaction enthalpies are off by 7 kJ/mol on average (8%) in 27 cases with no transition metal, which passed, and by 20 (24%) in 14 with one, which missed. Its 16 rates of abstraction are off threefold on average, which passed. Its 12 other rates are off twentyfold, and their changes between like cases by 106%, which missed. The worst are its only two of transition metals: Ti(NMe2)4 with NH3 is ten million times too slow, for no known reason, and Fe(CO)4 with H2, which changes spin, 20,000 times too fast. Its 20 activation energies are off by 7 kJ/mol (42%), which missed. In that order CCSD(T), which lacks that Ti case, is off by 6%, 16%, elevenfold, eightfold and 21%. Four more cases have no calculated rate. Nearly all the rates are of silanes and germanes, and none is of Mo, W, Ru, Rh or Ir, nor of an exchange between centres, a silylation, an addition to an oxo or a transfer of O.", "In 47 random cases with a rate, most of them small, a separate search from other random starts gave one over ten times higher in 1 (2%), by 300,000 times, and over ten times lower in 2.", "DFT refines only the potential's lowest saddle for a stage, unless that fails. "], "molecules": {"Mo(PhMe)2": {"spin": "singlet", "reacting_bonds": ["C–H 1.10 Å, order 0.96"], "charges_e": ["Mo +0.24", "C -0.11"], "dipole_D": 0.47, "symmetry_number": 2}, "H": {"spin": "doublet", "dipole_D": 0.0, "symmetry_number": 1}, "Mo(cyclo[C(CH2)CHCHCHCHCH])(PhMe)": {"spin": "doublet", "charges_e": ["Mo +0.39"], "dipole_D": 2.68, "symmetry_number": 1}, "H2": {"spin": "singlet", "reacting_bonds": ["H–H 0.76 Å, order 1.00"], "dipole_D": 0.0, "symmetry_number": 2}}, "reaction_enthalpy_at_298_K_kJ_mol": {"ωB97M-V": -67.9, "PW6B95-D3(BJ)": -59.9, "PBE0-D3(BJ)": -59.8, "r²SCAN-D4": -79.6, "range": "19.8 kJ/mol, 30% of their mean size", "signs": "agree"}, "of_which_zero_point_kJ_mol": -6.5, "reaction_entropy_at_298_K_J_mol_K": 34.9, "ωB97M-V_reaction_free_energy_at_1_bar_kJ_mol": {"100 °C": -80.8, "200 °C": -84.1, "300 °C": -87.5, "400 °C": -90.9}, "paths": [{"whole_spin": "doublet", "tries": 224, "path": "The lowest found. A lower one may exist.", "stages": [{"saddle_between": "the reactants' complex and the products' complex, by descents on the potential, whose saddle is like this one", "imaginary_mode_cm-1": "1464i", "enthalpy_over_the_free_reactants_at_298_K_kJ_mol": {"ωB97M-V": 32.1, "PW6B95-D3(BJ)": 20.7, "PBE0-D3(BJ)": 17.3, "r²SCAN-D4": -0.2, "range": "32.3 kJ/mol, 184% of their mean size", "signs": "too near zero to tell"}, "of_which_zero_point_kJ_mol": -6.5, "entropy_at_298_K_J_mol_K": -85.2, "parting": ["C–H 1.30 Å, order 0.56"], "forming": ["H–H 0.99 Å, order 0.42"], "charge_on_the_first_reactants_atoms_e": 0.03, "spin_on_them": 0.56, "structure_Å": "Mo 0.00 0.00 0.00; C -3.23 -0.21 -1.14; H -3.43 0.49 -0.06; H -3.87 -1.08 -0.95; H -3.65 0.45 -1.91; C -1.80 -0.53 -1.31; C -0.93 0.36 -2.03; H -1.34 1.29 -2.43; C 0.44 0.05 -2.21; H 1.09 0.74 -2.75; C 0.97 -1.16 -1.68; H 2.03 -1.39 -1.80; C 0.13 -2.04 -0.95; H 0.54 -2.96 -0.52; C -1.24 -1.72 -0.75; H -1.88 -2.40 -0.19; C 2.66 -1.03 1.91; H 3.38 -0.98 1.07; H 2.31 -2.07 1.98; H 3.21 -0.79 2.84; C 1.51 -0.08 1.69; C 0.22 -0.37 2.22; H 0.06 -1.31 2.75; C -0.86 0.53 2.02; H -1.85 0.28 2.41; C -0.67 1.74 1.30; H -1.50 2.41 1.13; C 0.62 2.04 0.78; H 0.77 2.95 0.20; C 1.70 1.13 0.97; H 2.68 1.36 0.54; H -3.68 1.03 0.74"}], "lowest_complexes_found": [{"what": "the reactants' complex", "enthalpy_over_the_free_reactants_at_298_K_kJ_mol": {"ωB97M-V": 0.1, "PW6B95-D3(BJ)": -1.5, "PBE0-D3(BJ)": -1.3, "r²SCAN-D4": -5.7, "range": "5.8 kJ/mol, of values near zero", "signs": "too near zero to tell"}, "entropy_at_298_K_J_mol_K": -58.7, "parting": ["C–H 1.10 Å, order 0.96"], "forming": ["H–H 5.10 Å, order 0.00"], "charge_on_the_first_reactants_atoms_e": -0.01, "spin_on_them": 0.03}]}], "rates": {"°C": [100, 200, 300, 400], "log10_rate_constant_cm3_per_molecule_and_s": {"ωB97M-V": [-14.7, -13.9, -13.3, -12.9], "PW6B95-D3(BJ)": [-13.2, -12.7, -12.3, -12.0], "PBE0-D3(BJ)": [-12.8, -12.3, -12.0, -11.7], "r²SCAN-D4": [-10.7, -10.6, -10.5, -10.5], "range": [4.0, 3.3, 2.8, 2.4]}, "ωB97M-V_log10_chance_per_collision": [-6.1, -5.3, -4.8, -4.3], "ωB97M-V_limited_at_300_°C_by": "a saddle", "ωB97M-V_tunnelling_factor_at_the_highest_saddle": [4.5, 2.4, 1.8, 1.5]}, "run_times": ["search over shapes, conformers and spins, with the learned potential OrbMol-v2, 2 runs (30 to 31 atoms): 199 to 245 s each on 16 vCPUs (AMD EPYC).", "ωB97X-D3(BJ) relaxations and vibrations, and single points in four functionals, in PySCF, 2 runs (30 to 31 atoms): 4,931 to 7,418 s each on 16 vCPUs (AMD EPYC).", "ωB97X-D3(BJ) relaxations and vibrations, and single points in four functionals, in PySCF, 2 runs (1 to 2 atoms): 3 to 8 s each on 4 vCPUs (AMD EPYC).", "search over shapes, conformers and spins, with the learned potential OrbMol-v2 (2 atoms): 12 s on 4 vCPUs (Intel Xeon).", "search for a reaction's path, with the learned potential OrbMol-v2, 2 runs (32 atoms): 1,798 to 2,277 s each on 16 vCPUs (AMD EPYC).", "ωB97X-D3(BJ) saddle search and vibrations, and single points in four functionals, in PySCF (32 atoms): 6,806 s on 16 vCPUs (AMD EPYC).", "ωB97X-D3(BJ) relaxation of a complex, its vibrations, and single points in four functionals, in PySCF (32 atoms): 7,773 s on 16 vCPUs (AMD EPYC)."]}